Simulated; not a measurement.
{"reaction": "RhF6 + SiH2 → Rh(SiH2F)F5", "what": "Insertion in the gas: SiH2 inserts into the Rh–F bond.", "about": "One reaction of two uncharged molecules in the gas. The first is a precursor for atomic layer or chemical vapour deposition, a fragment of one or the product of its earlier exchanges, and the other a co-reactant, etchant, by-product or radical that it may meet. Such reactions run where doses overlap, and are only analogues of those on a surface. The reaction was listed by rule, so the same pair may react faster in another way, and its molecules may never have been made. Each is taken as a monomer, though some, such as BH3 and many of Al's, dimerise. Formulas show which atoms are joined, and no multiple bonds.", "method": {"program": "PySCF 2.15.1, in Gaussian basis sets with density fitting. Elements beyond Kr have scalar-relativistic core potentials, and lighter ones no relativity.", "search": "The learned potential OrbMol-v2 searched each molecule's shapes, conformers and spins. It sought the path from random guesses with the bonds half made, and by drawing the free molecules together, and followed each saddle down on both sides. Isomers of one complex are taken to interconvert freely.", "structures": "The lowest few forms of each molecule and the lowest path's saddles were relaxed in ωB97X-D3(BJ), in def2-TZVP with def2-SVP on C and H. So were that path's intermediates, and the reactants' complex and the deepest one where the potential binds them by over 34 kJ/mol, in one whole spin. That functional also gave the harmonic vibrations (by finite differences), the dipoles, the Mayer bond orders and the Hirshfeld charges, whose free atoms are spherical, spin-restricted Hartree–Fock ones."}, "no_result": "No minimum was found in which Rh(SiH2F)F5 stays as it's written. In ωB97X-D3(BJ) the lowest of its 6 starts relaxed to a form in which a new F–Si bond has formed. So no path was sought.", "run_times": ["search over shapes, conformers and spins, with the learned potential OrbMol-v2, 3 runs (3 to 10 atoms): 13 to 54 s each on 4 vCPUs (Intel Xeon).", "ωB97X-D3(BJ) relaxations and vibrations, and single points in four functionals, in PySCF (7 atoms): 8,030 s on 16 vCPUs (AMD EPYC).", "ωB97X-D3(BJ) relaxations and vibrations, and single points in four functionals, in PySCF (3 atoms): 13 s on 4 vCPUs (AMD EPYC).", "ωB97X-D3(BJ) relaxations and vibrations, and single points in four functionals, in PySCF (10 atoms): 11,111 s on 8 vCPUs (AMD EPYC)."]}